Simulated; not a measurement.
{"formula": "Ba3Mg20In14", "space_group": "Pm-3m", "property": "Bader charges", "method": {"name": "r²SCAN, with Bader's analysis of the density", "program": "our DFT code", "known_error": "In our tests on over 100 crystals, our DFT code's and VASP's mean charges of an element differed by 0.01 e in the median, and by about 0.3 e at most, in perchlorates, where our DFT code's match a calculation with all the electrons."}, "notes": ["Sites are numbered by element in the order of the structure's list, and are given only where an element's atoms differ by 0.05 e or more.", "A Bader charge is not an oxidation state: in a salt it's usually smaller, and in an alloy it also counts how the atoms share the space.", "Our own script averages the atoms' charges, and gives any maximum of the density on a bond between two like atoms of a non-metal or metalloid to those atoms.", "Electrons between the atoms, as in an electride, count as an atom's unless the density has a maximum there."], "structure": {"cell": {"a": 9.762}, "sites": [["Ba", "3c", 0, 0.5, 0.5], ["Mg", "8g", 0.3244, 0.3244, 0.3244], ["Mg", "12i", 0, 0.2327, 0.2327], ["In", "1a", 0, 0, 0], ["In", "1b", 0.5, 0.5, 0.5], ["In", "12j", 0.5, 0.1512, 0.1512]], "relaxed_in": "r²SCAN", "starting_structure": "a guess, made by putting other elements into another crystal's structure, and relaxing or resizing it with learned potentials"}, "values": {"mean_charges_e": {"Ba": 1.15, "Mg": 1.33, "In": -2.14}, "charges_of_unlike_sites_e": {"Mg1": 1.41, "Mg2": 1.27, "In1": -3.74, "In2": -2.91, "In3": -1.94}, "mean_basin_volumes_Å3": {"Ba": 29.6, "Mg": 9.7, "In": 46.3}}, "ground_state": {"method": "r²SCAN", "program": "our DFT code", "energy_above_hull_meV_per_atom": 0, "magnetic_order": "none"}, "run_times": {"this_property": ["Our DFT code, r²SCAN single point with Bader charges (37 atoms, 5×5×5 k-mesh): 32 s on 16 vCPUs (Intel Xeon)."]}}